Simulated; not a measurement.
{"material": "amorphous Si₇₆Y₁₃Ti₆La₅ oxide", "family": "silicate, aluminate and oxynitride glasses", "design": {"Al": 0, "Mg": 0, "Sr": 0, "La": 5, "Y": 13, "Sc": 0, "Ta": 0, "Ti": 6, "nitrogen": 0}, "nominal_atomic_percent": {"Si": 26.12, "Y": 4.47, "Ti": 2.06, "La": 1.72, "O": 65.64}, "method": "One small cell of this glass, which a learned potential quenched from the melt. r²SCAN in the DFT code relaxed the atoms without spin, in a cell whose volume the potential had set, and HSE06 was run on the result. A gap lies between a cell's highest filled and lowest empty levels at Γ, so tail and defect states count. The formation energy is from the elements' crystals and O₂ and N₂ molecules, with no correction. The quench is many orders of magnitude faster than any real melt's, and the glass has no hydrogen or pores, so a deposited film may be denser or lighter. This composition may crystallise or unmix when it is really melted.", "check_against_measurements": "None of these values has been checked against measurements.", "atoms_in_the_cell": {"La": 2, "O": 53, "Si": 20, "Ti": 2, "Y": 4}, "shows_crystalline_order": false, "formation_energy_ev_per_atom": -3.106, "r2scan_gap_ev": 3.099, "hse06_gap_ev": 4.422, "relaxation": {"converged": true, "steps": 10, "energy_change_ev": -0.193, "largest_force_left_ev_per_angstrom": 0.023}, "structure_from_the_learned_potential": {"cubic_cell_side_angstrom": 10.71, "positions_angstrom": {"La": [[2.587, 3.932, 5.435], [9.286, 1.37, 4.383]], "O": [[1.37, 3.243, 7.544], [3.632, 10.107, 7.271], [6.984, 4.651, 5.679], [0.696, 4.642, 4.429], [7.222, 2.653, 0.194], [0.675, 7.097, 9.446], [2.032, 7.955, 0.828], [6.479, 0.157, 0.662], [9.549, 7.921, 7.348], [1.729, 1.259, 0.928], [3.543, 0.648, 9.719], [7.975, 6.412, 2.611], [9.06, 0.96, 0.363], [3.503, 10.047, 1.387], [0.25, 2.76, 2.513], [0.151, 9.56, 10.57], [9.826, 5.047, 8.74], [5.794, 10.37, 5.949], [2.292, 9.151, 9.215], [9.228, 6.724, 0.226], [7.694, 1.553, 2.659], [8.27, 10.597, 6.351], [5.174, 6.136, 8.933], [5.22, 4.086, 2.262], [6.414, 0.793, 8.309], [8.958, 3.704, 3.83], [3.509, 2.664, 3.686], [6.857, 2.111, 6.061], [5.844, 6.714, 3.85], [5.615, 8.414, 7.729], [7.594, 7.008, 8.819], [1.595, 9.265, 3.084], [4.299, 1.894, 1.126], [10.258, 9.438, 4.736], [1.471, 0.651, 7.986], [3.761, 7.84, 2.859], [7.16, 3.524, 8.305], [3.924, 3.865, 9.514], [0.447, 1.663, 5.661], [10.179, 7.741, 2.598], [5.961, 8.354, 10.371], [9.839, 1.866, 7.993], [2.525, 3.736, 1.49], [9.991, 10.285, 2.304], [7.87, 8.172, 4.663], [3.522, 5.82, 4.654], [6.654, 8.718, 2.263], [4.961, 3.913, 7.148], [2.916, 5.47, 7.684], [0.444, 3.361, 10.585], [4.317, 8.283, 5.402], [8.395, 9.182, 0.42], [10.237, 5.196, 2.065]], "Si": [[6.826, 0.609, 6.781], [4.27, 7.142, 4.236], [1.258, 8.404, 10.178], [7.564, 1.356, 1.092], [3.92, 3.161, 2.225], [3.241, 0.738, 0.655], [4.282, 4.92, 8.328], [4.817, 9.243, 6.592], [9.638, 10.168, 0.691], [7.099, 7.626, 3.358], [9.435, 6.547, 1.786], [0.011, 9.116, 3.218], [1.213, 2.805, 1.178], [6.583, 3.605, 6.803], [6.078, 7.48, 8.967], [2.745, 8.757, 2.048], [6.798, 9.252, 0.719], [2.715, 10.52, 8.507], [10.424, 4.148, 3.293], [0.566, 1.84, 7.278]], "Ti": [[9.406, 6.761, 9.027], [8.971, 8.881, 5.983]], "Y": [[5.47, 2.271, 9.623], [1.351, 4.8, 9.091], [9.016, 3.069, 9.479], [6.867, 4.476, 3.569]]}}, "structure_relaxed_by_dft": {"cubic_cell_side_angstrom": 10.71, "positions_angstrom": {"La": [[2.511, 3.95, 5.429], [9.257, 1.358, 4.4]], "O": [[1.369, 3.226, 7.601], [3.681, 10.091, 7.313], [6.91, 4.67, 5.707], [0.636, 4.669, 4.424], [7.204, 2.627, 0.201], [0.672, 7.114, 9.416], [2.02, 7.903, 0.837], [6.484, 0.124, 0.603], [9.535, 7.932, 7.298], [1.721, 1.29, 0.927], [3.531, 0.685, 9.713], [7.96, 6.451, 2.595], [9.052, 0.937, 0.369], [3.449, 10.035, 1.346], [0.241, 2.77, 2.535], [0.154, 9.541, 10.59], [9.873, 5.068, 8.693], [5.798, 10.412, 5.926], [2.322, 9.15, 9.26], [9.241, 6.677, 0.204], [7.667, 1.455, 2.653], [8.273, 10.585, 6.402], [5.201, 6.143, 8.824], [5.247, 4.051, 2.268], [6.354, 0.825, 8.295], [8.913, 3.676, 3.833], [3.508, 2.671, 3.734], [6.95, 2.122, 6.082], [5.846, 6.749, 3.851], [5.733, 8.435, 7.664], [7.64, 6.956, 8.791], [1.594, 9.24, 3.076], [4.289, 1.888, 1.14], [10.269, 9.428, 4.734], [1.484, 0.627, 7.959], [3.769, 7.858, 2.859], [7.213, 3.548, 8.334], [3.872, 3.965, 9.53], [0.358, 1.703, 5.731], [10.182, 7.736, 2.565], [5.992, 8.33, 10.312], [9.849, 1.838, 8.114], [2.541, 3.736, 1.529], [10.004, 10.286, 2.312], [7.842, 8.236, 4.625], [3.556, 5.82, 4.642], [6.602, 8.72, 2.217], [4.984, 3.79, 7.235], [2.933, 5.454, 7.608], [0.452, 3.4, 10.614], [4.322, 8.302, 5.404], [8.406, 9.151, 0.44], [10.171, 5.167, 2.062]], "Si": [[6.827, 0.627, 6.793], [4.267, 7.151, 4.247], [1.261, 8.395, 10.191], [7.545, 1.321, 1.087], [3.927, 3.151, 2.275], [3.223, 0.758, 0.647], [4.28, 4.916, 8.281], [4.857, 9.265, 6.576], [9.639, 10.162, 0.706], [7.082, 7.662, 3.332], [9.422, 6.543, 1.769], [0.007, 9.105, 3.213], [1.217, 2.836, 1.21], [6.611, 3.603, 6.835], [6.129, 7.463, 8.901], [2.735, 8.743, 2.036], [6.799, 9.231, 0.676], [2.722, 10.516, 8.518], [10.377, 4.142, 3.307], [0.544, 1.842, 7.335]], "Ti": [[9.444, 6.749, 9.004], [8.959, 8.893, 5.968]], "Y": [[5.454, 2.338, 9.588], [1.453, 4.777, 9.095], [9.047, 3.095, 9.536], [6.842, 4.524, 3.595]]}}, "run_times": ["a learned potential's quench at 7 K/ps in LAMMPS, 4 melts to a run, 4 runs (399 to 401 atoms): 3,864 to 3,896 s each on 4 vCPUs (AMD EPYC).", "a learned potential's quench of 6 small cells in LAMMPS (79 atoms): 203 s on 4 vCPUs (AMD EPYC).", "r²SCAN relaxation, 6 runs (79 to 81 atoms): 48 to 97 s each on 16 vCPUs (AMD EPYC).", "r²SCAN single point, 6 runs (79 to 81 atoms): 7 to 12 s each on 16 vCPUs (AMD EPYC).", "HSE06 single point, 6 runs (79 to 81 atoms): 14 to 25 s each on 16 vCPUs (AMD EPYC)."]}